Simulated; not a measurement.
{"series": "Wet etching by H₂PO₄⁻, with 3 further water molecules: Si–OH, with OH or F on the centre", "what_changes": "the number of F groups on the centre", "about": "These values are gathered from the members' own records, and the series may have further members that aren't given here. A pair of members is compared in the methods that have both. The methods disagree on it if two put it in opposite orders, each by more than any stated margin, and it's otherwise too close to tell if one is within that margin. Signs are counted likewise. A percentage is null where the mean size is within the margin. Agreement between methods doesn't show that they're right.", "quantities": [{"quantity": "the free-energy barrier at 25 °C, in kJ/mol, as the largest rise from the separate reactants, their complex or an intermediate", "methods_and_checks": ["Each cluster is a free molecule, whose name gives the bond that breaks after a dash, or as atoms 1 and 2 of its SMILES, and one step's rate isn't a film's etch rate. The functionals' values are def2-TZVPD single points by PySCF 2.15.1, in SMD water unless another continuum is named, on B3LYP-D4's structures, which a learned potential proposed, and with B3LYP-D4's vibrations. Any CCSD(T) is Psi4 1.11's DLPNO, with MP2's correction to the basis limit and ωB97M-V's solvation. The separate reactants are the cluster alone, and the etchant with its waters, each at 1 mol/L but for water, which is pure. Every method's barrier is along the path whose top is the lowest found by ωB97M-V, though it may start from a minimum beside that path, and every method's highest free energy is on that same path, which needn't be the lowest by the other methods. These calculations missed their check against measurements. ωB97M-V's barriers are 13 kJ/mol (17%) off on average for molecules in water, and order 49 of 53 clearly different pairs rightly, but its differences are about as far off as the measured ones are large. Against films' etch rates it's 27 kJ/mol (30%) off for Si, Ge and their compounds, and 44 (54%) too low for metals' oxides. It orders only 24 of 35 clear pairs of films rightly, and wrongly makes nitride faster than silica in dilute HF, and Ge slower than Si in H₂O₂."], "members": [{"member": "Si(OH)₂F–OH", "note": "Associative.", "ωB97M-V": 31.7, "PBE0-D3(BJ)": 35.1, "r²SCAN-D4": 32.6, "LC-ωPBE-D3(BJ)": 27.1, "ωB97M-V in C-PCM": 34.1}, {"member": "Si(OH)F₂–OH", "note": "Associative.", "ωB97M-V": 37.0, "PBE0-D3(BJ)": 46.5, "r²SCAN-D4": 42.1, "LC-ωPBE-D3(BJ)": 41.4, "ωB97M-V in C-PCM": 43.5}, {"member": "SiF₃–OH", "note": "Associative.", "ωB97M-V": 43.7, "PBE0-D3(BJ)": 43.1, "r²SCAN-D4": 42.2, "LC-ωPBE-D3(BJ)": 48.3, "ωB97M-V in C-PCM": 43.3}], "agreement": {"margin": 4.0, "all methods": {"on_each_member's_sign": {"agree": 3, "disagree": 0}, "on_each_pair's_order": {"agree": 2, "disagree": 0, "too_close_to_tell": 1}}, "PBE0-D3(BJ) against ωB97M-V": {"on_each_member's_sign": {"agree": 3, "disagree": 0}, "on_each_pair's_order": {"agree": 2, "disagree": 0, "too_close_to_tell": 1}, "mean_difference": 4.1, "mean_absolute_difference_as_percent_of_the_mean_size": 12.0, "mean_absolute_difference_in_changes_between_members_as_percent_of_their_mean_size": 84.2}, "r²SCAN-D4 against ωB97M-V": {"on_each_member's_sign": {"agree": 3, "disagree": 0}, "on_each_pair's_order": {"agree": 2, "disagree": 0, "too_close_to_tell": 1}, "mean_difference": 1.5, "mean_absolute_difference_as_percent_of_the_mean_size": 6.7, "mean_absolute_difference_in_changes_between_members_as_percent_of_their_mean_size": 55.0}, "LC-ωPBE-D3(BJ) against ωB97M-V": {"on_each_member's_sign": {"agree": 3, "disagree": 0}, "on_each_pair's_order": {"agree": 3, "disagree": 0}, "mean_difference": 1.47, "mean_absolute_difference_as_percent_of_the_mean_size": 12.1, "mean_absolute_difference_in_changes_between_members_as_percent_of_their_mean_size": 76.7}, "ωB97M-V in C-PCM against ωB97M-V": {"on_each_member's_sign": {"agree": 3, "disagree": 0}, "on_each_pair's_order": {"agree": 2, "disagree": 0, "too_close_to_tell": 1}, "mean_difference": 2.83, "mean_absolute_difference_as_percent_of_the_mean_size": 8.3, "mean_absolute_difference_in_changes_between_members_as_percent_of_their_mean_size": 57.5}}}, {"quantity": "the path's highest free energy above the separate reactants at 25 °C, in kJ/mol", "methods_and_checks": ["Each cluster is a free molecule, whose name gives the bond that breaks after a dash, or as atoms 1 and 2 of its SMILES, and one step's rate isn't a film's etch rate. The functionals' values are def2-TZVPD single points by PySCF 2.15.1, in SMD water unless another continuum is named, on B3LYP-D4's structures, which a learned potential proposed, and with B3LYP-D4's vibrations. Any CCSD(T) is Psi4 1.11's DLPNO, with MP2's correction to the basis limit and ωB97M-V's solvation. The separate reactants are the cluster alone, and the etchant with its waters, each at 1 mol/L but for water, which is pure. Every method's barrier is along the path whose top is the lowest found by ωB97M-V, though it may start from a minimum beside that path, and every method's highest free energy is on that same path, which needn't be the lowest by the other methods. These calculations missed their check against measurements. ωB97M-V's barriers are 13 kJ/mol (17%) off on average for molecules in water, and order 49 of 53 clearly different pairs rightly, but its differences are about as far off as the measured ones are large. Against films' etch rates it's 27 kJ/mol (30%) off for Si, Ge and their compounds, and 44 (54%) too low for metals' oxides. It orders only 24 of 35 clear pairs of films rightly, and wrongly makes nitride faster than silica in dilute HF, and Ge slower than Si in H₂O₂."], "members": [{"member": "Si(OH)₂F–OH", "ωB97M-V": 30.5, "PBE0-D3(BJ)": 26.4, "r²SCAN-D4": 20.9, "LC-ωPBE-D3(BJ)": 26.3, "ωB97M-V in C-PCM": 23.5}, {"member": "Si(OH)F₂–OH", "ωB97M-V": 26.7, "PBE0-D3(BJ)": 27.6, "r²SCAN-D4": 22.7, "LC-ωPBE-D3(BJ)": 29.4, "ωB97M-V in C-PCM": 22.3}, {"member": "SiF₃–OH", "ωB97M-V": 23.8, "PBE0-D3(BJ)": 25.5, "r²SCAN-D4": 20.6, "LC-ωPBE-D3(BJ)": 25.9, "ωB97M-V in C-PCM": 19.2}], "agreement": {"margin": 4.0, "all methods": {"on_each_member's_sign": {"agree": 3, "disagree": 0}, "on_each_pair's_order": {"agree": 0, "disagree": 0, "too_close_to_tell": 3}}, "PBE0-D3(BJ) against ωB97M-V": {"on_each_member's_sign": {"agree": 3, "disagree": 0}, "on_each_pair's_order": {"agree": 0, "disagree": 0, "too_close_to_tell": 3}, "mean_difference": -0.5, "mean_absolute_difference_as_percent_of_the_mean_size": 8.3, "mean_absolute_difference_in_changes_between_members_as_percent_of_their_mean_size": 86.6}, "r²SCAN-D4 against ωB97M-V": {"on_each_member's_sign": {"agree": 3, "disagree": 0}, "on_each_pair's_order": {"agree": 0, "disagree": 0, "too_close_to_tell": 3}, "mean_difference": -5.6, "mean_absolute_difference_as_percent_of_the_mean_size": 20.7, "mean_absolute_difference_in_changes_between_members_as_percent_of_their_mean_size": 95.5}, "LC-ωPBE-D3(BJ) against ωB97M-V": {"on_each_member's_sign": {"agree": 3, "disagree": 0}, "on_each_pair's_order": {"agree": 0, "disagree": 0, "too_close_to_tell": 3}, "mean_difference": 0.2, "mean_absolute_difference_as_percent_of_the_mean_size": 11.1, "mean_absolute_difference_in_changes_between_members_as_percent_of_their_mean_size": 103.0}, "ωB97M-V in C-PCM against ωB97M-V": {"on_each_member's_sign": {"agree": 3, "disagree": 0}, "on_each_pair's_order": {"agree": 1, "disagree": 0, "too_close_to_tell": 2}, "mean_difference": -5.33, "mean_absolute_difference_as_percent_of_the_mean_size": 19.8, "mean_absolute_difference_in_changes_between_members_as_percent_of_their_mean_size": 38.8}}}]}